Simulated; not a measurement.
{"series": "Substitutes for Nb, and its vacancy, at the 1/2⟨111⟩ 71° mixed dislocation in Nb", "what_changes": "the defect", "about": "These values are gathered from the members' own records, and the series may have further members that aren't given here. A pair of members is compared in the methods that have both. The methods disagree on it if two put it in opposite orders, each by more than any stated margin, and it's otherwise too close to tell if one is within that margin. Signs are counted likewise. A percentage is null where the mean size is within the margin. Agreement between methods doesn't show that they're right.", "quantities": [{"quantity": "the binding energy at the best place found, in eV (positive for attraction)", "methods_and_checks": ["Plane-wave PAW DFT, on periodic arrays of dislocations 1 to 4 nm apart. PBEsol relaxed the structures, or RPBE those of Fe, Co and Ni, and the other methods are single points. This kind of calculation narrowly missed its check against measurements. r²SCAN gave 9 of 13 bindings within a factor of 1.5 (median error 18%), while H in Al, N in Fe, O in Ta and Ag in Al were 36 to 70% too weak. Differences between like cases had 13 of 16 signs right, but a median error of 53%, where 50% was allowed. That covers only the hosts Al, Fe, Ni, Cu, Ag, Ta and W."], "members": [{"member": "vacancy"}, {"member": "Mg", "PBEsol": 0.2, "r²SCAN": 0.17, "RPBE": 0.21}, {"member": "Al", "PBEsol": 0.28, "r²SCAN": 0.31, "RPBE": 0.31}, {"member": "Si", "PBEsol": 0.74, "r²SCAN": 0.81, "RPBE": 0.79}, {"member": "P", "PBEsol": 1.19, "r²SCAN": 1.25, "RPBE": 1.22}, {"member": "S", "PBEsol": 1.38, "r²SCAN": 1.4, "RPBE": 1.33}, {"member": "Ar", "PBEsol": 0.89, "r²SCAN": 0.89, "RPBE": 0.8}, {"member": "Sc", "PBEsol": 0.51, "r²SCAN": 0.5, "RPBE": 0.51}, {"member": "Ti", "PBEsol": 0.27, "r²SCAN": 0.24, "RPBE": 0.22}, {"member": "V", "note": "Its record lists doubts.", "PBEsol": 0.47, "r²SCAN": 0.37, "RPBE": 0.43}, {"member": "Cr", "note": "Its record lists doubts.", "PBEsol": 0.6, "r²SCAN": 0.44, "RPBE": 0.55}, {"member": "Mn", "PBEsol": 0.68, "r²SCAN": 0.53, "RPBE": 0.63}, {"member": "Fe", "PBEsol": 0.72, "r²SCAN": 0.57, "RPBE": 0.67}, {"member": "Co", "PBEsol": 0.71, "r²SCAN": 0.59, "RPBE": 0.67}, {"member": "Cu", "PBEsol": 0.55, "r²SCAN": 0.58, "RPBE": 0.52}, {"member": "Zn", "PBEsol": 0.41, "r²SCAN": 0.43, "RPBE": 0.39}, {"member": "Ga", "PBEsol": 0.41, "r²SCAN": 0.44, "RPBE": 0.41}, {"member": "Ge", "PBEsol": 0.57, "r²SCAN": 0.62, "RPBE": 0.59}, {"member": "Y", "PBEsol": 0.98, "r²SCAN": 1.01, "RPBE": 0.98}, {"member": "Mo", "PBEsol": 0.03, "r²SCAN": 0.02, "RPBE": 0.04}, {"member": "Ru", "PBEsol": 0.15, "r²SCAN": 0.16, "RPBE": 0.18}, {"member": "Rh", "PBEsol": 0.18, "r²SCAN": 0.2, "RPBE": 0.2}, {"member": "Pd", "PBEsol": 0.13, "r²SCAN": 0.15, "RPBE": 0.15}, {"member": "Ag", "note": "Its record lists doubts.", "PBEsol": 0.01, "r²SCAN": 0.01, "RPBE": 0.01}, {"member": "In", "note": "Its record lists doubts.", "PBEsol": 0.02, "r²SCAN": -0.03, "RPBE": 0.07}, {"member": "Sn", "note": "Its record lists doubts.", "PBEsol": -0.01, "r²SCAN": -0.07, "RPBE": 0.03}, {"member": "Sb", "note": "Its record lists doubts.", "PBEsol": 0.02, "r²SCAN": 0.05, "RPBE": 0.09}, {"member": "Hf", "PBEsol": 0.37, "r²SCAN": 0.35, "RPBE": 0.36}, {"member": "Ta", "note": "Its record lists doubts.", "PBEsol": -0.01, "r²SCAN": -0.01, "RPBE": -0.01}, {"member": "W", "note": "Its record lists doubts.", "PBEsol": -0.01, "r²SCAN": 0.0, "RPBE": 0.0}, {"member": "Re", "note": "Its record lists doubts.", "PBEsol": -0.03, "r²SCAN": -0.03, "RPBE": -0.01}, {"member": "Os", "note": "Its record lists doubts.", "PBEsol": 0.01, "r²SCAN": 0.02, "RPBE": 0.06}, {"member": "Ir", "PBEsol": 0.05, "r²SCAN": 0.07, "RPBE": 0.11}, {"member": "Pt", "PBEsol": 0.03, "r²SCAN": 0.05, "RPBE": 0.09}, {"member": "Au", "note": "Its record lists doubts.", "PBEsol": -0.06, "r²SCAN": -0.05, "RPBE": -0.02}, {"member": "Bi", "PBEsol": 0.2, "r²SCAN": 0.11, "RPBE": 0.24}]}]}